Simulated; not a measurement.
{"formula": "RaPb2(CO3)2F2", "space_group": "R-3m", "property": "orbital make-up of the electronic states", "method": {"name": "r²SCAN+rVV10, with Löwdin's projections of the states", "program": "our DFT code", "known_error": "In our tests on 61 crystals, our DFT code and VASP agreed within 0.05 eV on a centre and 1 point on a share nine times in ten, but another choice of orbitals often changes a share by 10 to 60% of itself, and typically moves a centre by 0.1 eV, or by 0.3 for an early metal's d and 0.7 for a metal's p."}, "notes": ["Our DFT code projects the states on free atoms' orbitals, made orthogonal by Löwdin's method, and our own script averages over energy, so counts and shares are approximate.", "A shell's centre is the mean energy of the middle 80% of its filled states, over all its element's atoms, and its marks are the means around their 10% and 90% points. Its count includes its share of the bonds, so a formally empty shell has one too.", "What a shell has below the lowest energy that is counted, as in the 2s bands of N, O and F, is left out, so its count can be short.", "Energies are from the valence-band top, and states are counted down to −12 eV, or −17 for Pb 6s. A shell may have gaps between its marks, so its centre is a mean and needn't be a level. Weight in a distant band can pull a mark far out, and the centre too.", "The shares of the highest filled and the lowest empty state are means over any states that are degenerate with them. Those within 0.3 eV can differ, since a flatter band nearby can outweigh that state.", "The rest of the states lies in shells that aren't named, such as most elements' outer s, or in no orbital, as between the atoms. Most metals' empty p shells aren't projected on, so their neighbours' counts and shares take in part of that weight.", "The empty d shell of Ra is projected on for the shares, and not for the counts.", "The d shell of Ra is wide enough to take in part of the neighbours' states, so its weight in the filled states can be too high.", "These states are calculated without spin–orbit coupling, which would split Pb 6p.", "The remaining notes are on the crystal's structure and ground state.", "Nearly all the compounds of Ra from which the hull is built are copies of like elements' compounds, so a missing competing phase is likelier than usual.", "The gap in r²SCAN+rVV10 is typically 20 to 30% too narrow, by our tests.", "With spin–orbit coupling a gap in r²SCAN+rVV10 is usually too narrow, so it needn't be nearer the real one than the gap without."], "values": {"filled_shells": {"Pb 6s": {"electrons_per_atom": 1.9, "centre_eV": -4.86, "lower_mark_eV": -7.7, "upper_mark_eV": -0.4}, "Pb 6p": {"electrons_per_atom": 0.9, "centre_eV": -3.33, "lower_mark_eV": -7.5, "upper_mark_eV": -0.8}, "C 2p": {"electrons_per_atom": 1.4, "centre_eV": -5.79, "lower_mark_eV": -6.8, "upper_mark_eV": -5.1}, "O 2p": {"electrons_per_atom": 4.8, "centre_eV": -3.12, "lower_mark_eV": -7.1, "upper_mark_eV": -0.5}, "F 2p": {"electrons_per_atom": 5.7, "centre_eV": -2.59, "lower_mark_eV": -3.8, "upper_mark_eV": -1.9}}, "shares_within_0.3_eV_of_the_valence_band_top_percent": {"O 2p": 71, "Pb 6s": 21, "Pb 6p": 3, "F 2p": 3, "the rest": 1}, "shares_within_0.3_eV_of_the_conduction_band_bottom_percent": {"Pb 6p": 65, "C 2p": 9, "O 2p": 8, "F 2p": 3, "Pb 6s": 3, "Ra 6d": 2, "the rest": 11}, "shares_of_the_highest_filled_state_percent": {"O 2p": 64, "Pb 6s": 27, "F 2p": 4, "Pb 6p": 4, "the rest": 1}, "shares_of_the_lowest_empty_state_percent": {"Pb 6p": 65, "C 2p": 8, "O 2p": 7, "Pb 6s": 4, "Ra 6d": 3, "F 2p": 3, "the rest": 11}}, "structure": {"cell": {"a": 5.18, "c": 23.477}, "sites": [["Ra", "3a", 0, 0, 0], ["Pb", "6c", 0, 0, 0.2139], ["C", "6c", 0, 0, 0.4326], ["O", "18h", 0.1434, 0.8566, 0.5667], ["F", "6c", 0, 0, 0.3089]], "relaxed_in": "r²SCAN+rVV10", "starting_structure": "a guess, made by putting other elements into another crystal's structure, with its cell estimated from like compounds, by learned potentials and a fit to DFT's volumes"}, "ground_state": {"method": "r²SCAN+rVV10", "program": "our DFT code", "energy_above_hull_meV_per_atom": 0, "magnetic_order": "none"}, "run_times": {"this_property": ["Our DFT code, r²SCAN+rVV10 single point with density of states, 2 runs (13 atoms, 6×6×6 k-mesh, 13×13×13 k-mesh for the density of states): 29 to 38 s each on 16 vCPUs (Intel Xeon).", "Of these, the runs added for the analysis of the shells (methods run: r²SCAN+rVV10) used 7.7 vCPU-minutes.", "Of these, the runs added for the analysis of the band edges (methods run: r²SCAN+rVV10) used 10 vCPU-minutes.", "A calculation may also rest on runs that weren't added for it."]}}